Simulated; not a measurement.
{"formula": "AgBi6O4(PO4)4", "space_group": "P-1", "property": "effective masses", "method": {"name": "r²SCAN without spin–orbit coupling or phonons, as the bare bands' conductivity masses, averaged over each edge's carriers at 300 K", "program": "The DFT code and BoltzTraP2 26.3.1"}, "notes": ["A carrier's mass is the harmonic mean over directions.", "The distance to the next band is the least at one k-point, among the states within 0.1 eV of the edge.", "A density-of-states mass is that of one band with both spins which would hold as many carriers.", "Spin–orbit coupling on its heavy atoms can change the masses markedly.", "The moments are held in their order, which a real crystal may have lost at 300 K. Another order, even of nearly the same energy, can halve or double a heavy mass.", "Values are capped at 50 mₑ. A heavier mass is only rough, and the interpolation's noise can make it far too light.", "Coordinates of k are in the reciprocal axes of the conventional cell.", "The remaining notes are on the crystal's structure and ground state.", "r²SCAN can choose the wrong magnetic order, or give one to a crystal that really has none."], "caution": "Some of these results are doubtful; see the notes after them.", "values": {"electron_mass_mₑ": 13, "electron_masses_by_direction_mₑ": {"at 11° from a": 6.3, "at 11° from c": 15, "at 9° from the normal to the ac plane": "over 50"}, "electron_density_of_states_mass_mₑ": 6.2, "effective_density_of_conduction_states_at_300_K_per_cm3": 3.9e+20, "conduction_bottom_at": "near k = (0.48, 0.2, −0.43)", "distance_to_the_next_conduction_band_of_its_spin_eV": 3.08, "distance_to_the_conduction_bottom_of_the_other_spin_eV": 3.12, "hole_mass_mₑ": 9.8, "hole_masses_by_direction_mₑ": {"at 14° from a": 5.6, "at 17° from the normal to the ab plane": 12, "at 11° from the normal to the ac plane": 20}, "hole_density_of_states_mass_mₑ": 4.2, "effective_density_of_valence_states_at_300_K_per_cm3": 2.2e+20, "valence_top_at": "zone-boundary point k = (0, 0.5, 0)", "distance_to_the_next_valence_band_of_its_spin_eV": 0.2, "distance_to_the_valence_top_of_the_other_spin_eV": 0.24}, "structure": {"cell": {"a": 6.919, "b": 7.494, "c": 9.285, "alpha": 106.36, "beta": 94.77, "gamma": 111.46}, "sites": [["Ag", "1a", 0, 0, 0], ["Bi", "2i", 0.1921, 0.7029, 0.6784], ["Bi", "2i", 0.3412, 0.1351, 0.5092], ["Bi", "2i", 0.4299, 0.7791, 0.0758], ["P", "2i", 0.0602, 0.264, 0.7683], ["P", "2i", 0.3462, 0.3957, 0.2432], ["O", "2i", 0.0593, 0.8051, 0.3994], ["O", "2i", 0.0887, 0.8254, 0.1305], ["O", "2i", 0.1221, 0.2343, 0.2352], ["O", "2i", 0.151, 0.4993, 0.8333], ["O", "2i", 0.2372, 0.1845, 0.7614], ["O", "2i", 0.3355, 0.9069, 0.8978], ["O", "2i", 0.3832, 0.3624, 0.0795], ["O", "2i", 0.351, 0.6084, 0.3173], ["O", "2i", 0.4449, 0.9656, 0.6284], ["O", "2i", 0.4822, 0.6279, 0.6546]], "relaxed_in": "r²SCAN", "starting_structure": "a guess, made by putting other elements into another crystal's structure, and relaxing or resizing it with learned potentials"}, "ground_state": {"method": "r²SCAN", "program": "dft", "energy_above_hull_meV_per_atom": 0, "magnetic_order": "ferromagnetic", "kind_of_order_is_decided_in_this_method": false}, "notes_on_the_results": {"notes": ["Electrons, whose edge lies at a point near k = (0.48, 0.2, −0.43): 6.30 mₑ at 11° from a, 15.3 at 11° from c and 94 at 9° from the normal to the ac plane, with a harmonic mean of 12.8. Their density-of-states mass, that of one band with both spins which would hold as many carriers as all their valleys do, is 6.18 mₑ. At the edge's own wavevector, the next band of its spin lies 3.38 eV higher. Among the states within 0.1 eV of the edge, that vertical distance falls to about 3.08 eV. The other spin's edge lies about 3.12 eV higher.", "HSE06 puts the conduction bottom at zone-boundary point k = (0.5, 0, −0.5), so the electrons' masses may differ from these.", "The gap of these bands, 0.74 eV, is well under HSE06's, 1.83, so their edges may be other states than the real ones, or have other shapes.", "The remaining notes are on the crystal's structure and ground state.", "The magnetic order is undecided, since the lowest states are too close to rank with confidence.", "The gap depends on the order: in r²SCAN and on the same k-points, another state, with opposed spins and no net moment, has a gap that is 0.09 eV wider.", "Without a U, the gap in r²SCAN of a compound with moments on an open d shell can be several times too narrow."], "on_the_method": {"known_error": "We have no test on magnets or on bands as narrow as its electrons' and holes', whose masses depend strongly on the functional, and whose real carriers often hop as small polarons."}}, "run_times": {"this_property": ["r²SCAN single point with band energies, 5 runs (31 atoms, 120 k-points, spin-polarised): from 43 s (bands at 1 k-point) to 2.4 min (bands at 320 k-points) on 16 vCPUs (AMD EPYC), summing to 8.0 min.", "BoltzTraP2, band interpolation and Boltzmann transport (31 atoms, 8 bands, 329 irreducible k-points): 6 s on 4 vCPUs (AMD EPYC).", "Together these used 2.1 vCPU-hours."]}}